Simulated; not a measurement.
{"formula": "Ra2Cd(PO4)(P2O7)", "space_group": "Imm2", "property": "band gap", "method": {"name": "HSE06, without phonons or spin–orbit coupling, but for the values that name the coupling", "program": "dft", "known_error": "We have no test on such magnets, and in our tests on 44 magnetic insulators of 3d metals HSE06 missed the measured gap by 0.7 eV on average."}, "notes": ["The least direct gap is taken within one spin.", "That is with the moments along c, and is only an estimate, since a magnet's band edges may be other states in the two methods.", "Coordinates of k are in the reciprocal axes of the conventional cell.", "The remaining notes are on the crystal's structure and ground state.", "Nearly all the compounds of Ra from which the hull is built are copies of like elements' compounds, so a missing competing phase is likelier than usual.", "r²SCAN can choose the wrong magnetic order, or give one to a crystal that really has none."], "caution": "The crystal's structure or ground state is in some doubt; see the notes after the results.", "structure": {"cell": {"a": 5.659, "b": 12.032, "c": 7.409}, "sites": [["Ra", "4d", 0, 0.3018, 0], ["Cd", "2a", 0, 0, 0.2283], ["P", "2a", 0, 0, 0.6351], ["P", "4d", 0, 0.38, 0.5326], ["O", "2b", 0, 0.5, 0.4339], ["O", "4c", 0.2175, 0, 0.5115], ["O", "4d", 0, 0.0994, 0.766], ["O", "4d", 0, 0.2923, 0.3878], ["O", "8e", 0.2212, 0.3737, 0.6515]], "relaxed_in": "r²SCAN", "starting_structure": "a guess, made by putting other elements into another crystal's structure, with its cell estimated from like compounds, by learned potentials and a fit to DFT's volumes"}, "values": {"band_gap_eV": 1.78, "gap_type": "indirect, but nearly direct", "valence_top_at": "zone-boundary point k = (0, 0.5, 0.5)", "conduction_bottom_at": "zone-boundary point k = (0.5, 0.5, 0)", "least_direct_gap_eV": 1.81, "least_direct_gap_at": "zone-boundary point k = (0, 1, 0)", "band_gap_with_spin_orbit_eV": 1.78, "sizes_of_the_largest_moments_within_atomic_spheres_μB": {"O": 0.36}}, "ground_state": {"method": "r²SCAN", "program": "dft", "energy_above_hull_meV_per_atom": 49, "band_gap_eV": 0.5, "band_gap_with_spin_orbit_eV": 0.51, "magnetic_order": "ferromagnetic", "kind_of_order_is_decided_in_this_method": false}, "notes_on_the_results": {"notes": ["Both edges belong to the minority spin.", "Spin–orbit coupling doesn't change the gap in r²SCAN on this structure, and so is taken not to change HSE06's.", "The remaining notes are on the crystal's structure and ground state.", "The magnetic order is undecided, since the lowest states are too close to rank with confidence."]}, "run_times": {"this_property": ["HSE06 single point with band energies (17 atoms, 32 k-points, bands at 5 k-points, spin-polarised): 41 s on 32 vCPUs (Intel Xeon)."]}}